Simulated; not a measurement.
{"series": "Paramagnetic pairs with N on a site of O in bixbyite In₂O₃, at the charge -1", "what_changes": "its partner (a small v is a vacancy)", "about": "These values are gathered from the members' own records, and the series may have further members that aren't given here. A pair of members is compared in the methods that have both. The methods disagree on it if two put it in opposite orders, each by more than any stated margin, and it's otherwise too close to tell if one is within that margin. Signs are counted likewise. A percentage is null where the mean size is within the margin. Agreement between methods doesn't show that they're right.", "quantities": [{"quantity": "the principal hyperfine coupling of ¹¹⁵In, for the shell and along the axis where it's largest in HSE06, in MHz", "methods_and_checks": ["These are calculated by DFT in VASP, in HSE06, a dielectric-dependent PBE0, r²SCAN and PBEsol, all at HSE06's static structure, with no spin–orbit coupling. Even in the hybrids, a small isotropic part can be off by tens of per cent or more for that reason, as each record's tests on radicals show. Each cell has one k-point. For the same spin density a coupling goes as 1/S. Against measured couplings, HSE06's median error in size was 7% for nuclei other than transition-metal guests' own, which passed our check, and 39% for those, which missed it: d³ and d⁵ ions were too small, and the d⁷ and d⁸ ions of Co, Ni and Cu too large."], "members": [{"member": "F_i, S = 1/2", "note": "perhaps not the lowest state", "HSE06": -207.0, "DD-PBE0": -203.0, "r²SCAN": -210.0, "PBEsol": -205.0}, {"member": "Zn_In, S = 1/2", "note": "on site 2 of In's 2 kinds (6 O at a mean 2.19 Å in the crystal)", "HSE06": -229.0, "DD-PBE0": -224.0, "r²SCAN": -233.0, "PBEsol": -224.0}], "agreement": {"margin": 1.0, "all methods": {"on_each_member's_sign": {"agree": 2, "disagree": 0}, "on_each_pair's_order": {"agree": 1, "disagree": 0}}, "DD-PBE0 against HSE06": {"on_each_member's_sign": {"agree": 2, "disagree": 0}, "on_each_pair's_order": {"agree": 1, "disagree": 0}, "mean_difference": 4.5, "mean_absolute_difference_as_percent_of_the_mean_size": 2.1, "mean_absolute_difference_in_changes_between_members_as_percent_of_their_mean_size": 4.5}, "r²SCAN against HSE06": {"on_each_member's_sign": {"agree": 2, "disagree": 0}, "on_each_pair's_order": {"agree": 1, "disagree": 0}, "mean_difference": -3.5, "mean_absolute_difference_as_percent_of_the_mean_size": 1.6, "mean_absolute_difference_in_changes_between_members_as_percent_of_their_mean_size": 4.5}, "PBEsol against HSE06": {"on_each_member's_sign": {"agree": 2, "disagree": 0}, "on_each_pair's_order": {"agree": 1, "disagree": 0}, "mean_difference": 3.5, "mean_absolute_difference_as_percent_of_the_mean_size": 1.6, "mean_absolute_difference_in_changes_between_members_as_percent_of_their_mean_size": 13.6}}}, {"quantity": "the principal hyperfine coupling of ¹⁷O, for the shell and along the axis where it's largest in HSE06, in MHz", "methods_and_checks": ["These are calculated by DFT in VASP, in HSE06, a dielectric-dependent PBE0, r²SCAN and PBEsol, all at HSE06's static structure, with no spin–orbit coupling. Even in the hybrids, a small isotropic part can be off by tens of per cent or more for that reason, as each record's tests on radicals show. Each cell has one k-point. For the same spin density a coupling goes as 1/S. Against measured couplings, HSE06's median error in size was 7% for nuclei other than transition-metal guests' own, which passed our check, and 39% for those, which missed it: d³ and d⁵ ions were too small, and the d⁷ and d⁸ ions of Co, Ni and Cu too large."], "members": [{"member": "F_i, S = 1/2", "note": "perhaps not the lowest state", "HSE06": -24.9, "DD-PBE0": -24.9, "r²SCAN": -29.1, "PBEsol": -28.1}, {"member": "Zn_In, S = 1/2", "note": "on site 2 of In's 2 kinds (6 O at a mean 2.19 Å in the crystal)", "HSE06": -21.0, "DD-PBE0": -21.0, "r²SCAN": -23.9, "PBEsol": -22.7}], "agreement": {"margin": 1.0, "all methods": {"on_each_member's_sign": {"agree": 2, "disagree": 0}, "on_each_pair's_order": {"agree": 1, "disagree": 0}}, "DD-PBE0 against HSE06": {"on_each_member's_sign": {"agree": 2, "disagree": 0}, "on_each_pair's_order": {"agree": 1, "disagree": 0}, "mean_difference": 0.0, "mean_absolute_difference_as_percent_of_the_mean_size": 0.0, "mean_absolute_difference_in_changes_between_members_as_percent_of_their_mean_size": 0.0}, "r²SCAN against HSE06": {"on_each_member's_sign": {"agree": 2, "disagree": 0}, "on_each_pair's_order": {"agree": 1, "disagree": 0}, "mean_difference": -3.55, "mean_absolute_difference_as_percent_of_the_mean_size": 15.5, "mean_absolute_difference_in_changes_between_members_as_percent_of_their_mean_size": 33.3}, "PBEsol against HSE06": {"on_each_member's_sign": {"agree": 2, "disagree": 0}, "on_each_pair's_order": {"agree": 1, "disagree": 0}, "mean_difference": -2.45, "mean_absolute_difference_as_percent_of_the_mean_size": 10.7, "mean_absolute_difference_in_changes_between_members_as_percent_of_their_mean_size": 38.5}}}]}